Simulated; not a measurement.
{"formula": "Nb12IrPt3", "space_group": "Pmmm", "property": "Bader charges", "method": {"name": "r²SCAN, with Bader's analysis of the density", "program": "our DFT code", "known_error": "In our tests on over 100 crystals, our DFT code's and VASP's mean charges of an element differed by 0.01 e in the median, and by about 0.3 e at most, in perchlorates, where our DFT code's match a calculation with all the electrons."}, "notes": ["A Bader charge is not an oxidation state: in a salt it's usually smaller, and in an alloy it also counts how the atoms share the space.", "Our own script averages the atoms' charges, and gives any maximum of the density on a bond between two like atoms of a non-metal or metalloid to those atoms.", "Electrons between the atoms, as in an electride, count as an atom's unless the density has a maximum there.", "The values leave out spin–orbit coupling."], "structure": {"cell": {"a": 5.168, "b": 5.163, "c": 10.329}, "sites": [["Nb", "2i", 0.2519, 0, 0], ["Nb", "2j", 0.2495, 0, 0.5], ["Nb", "2r", 0, 0.5, 0.1241], ["Nb", "2r", 0, 0.5, 0.3751], ["Nb", "4v", 0.5, 0.2512, 0.2479], ["Ir", "1f", 0.5, 0.5, 0], ["Pt", "1h", 0.5, 0.5, 0.5], ["Pt", "2q", 0, 0, 0.2506]], "relaxed_in": "r²SCAN", "starting_structure": "a guess, made by putting other elements into another crystal's structure, and relaxing or resizing it with learned potentials"}, "values": {"mean_charges_e": {"Nb": 0.72, "Ir": -2.25, "Pt": -2.13}, "mean_basin_volumes_Å3": {"Nb": 15.1, "Ir": 23.7, "Pt": 23.4}}, "ground_state": {"method": "r²SCAN", "program": "our DFT code", "energy_above_hull_meV_per_atom": 0, "magnetic_order": "none"}, "run_times": {"this_property": ["Our DFT code, r²SCAN single point with Bader charges (16 atoms, 320 k-points): 18 s on 16 vCPUs (AMD EPYC)."]}}